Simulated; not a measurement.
{"series": "Local modes of Si_Hf–W_Hf(0) across hosts", "what_changes": "the host", "about": "These values are gathered from the members' own records, and the series may have further members that aren't given here. A pair of members is compared in the methods that have both. The methods disagree on it if two put it in opposite orders, each by more than any stated margin, and it's otherwise too close to tell if one is within that margin. Signs are counted likewise. A percentage is null where the mean size is within the margin. Agreement between methods doesn't show that they're right.", "quantities": [{"quantity": "the harmonic wavenumber of the highest local vibrational mode of the defect's light atoms and their neighbours, in cm⁻¹", "methods_and_checks": ["Plane-wave PAW DFT in VASP, by finite displacements, in cells of 64 to 224 sites. Each method relaxes the defect itself, on one fixed lattice. A mode counts as local only outside the host's phonon bands, so a defect with none may still vibrate faster than one whose mode lies in a gap between them. Another method's value is for the mode that is highest in r²SCAN, though it may not be that method's own highest. It's r²SCAN's value times their ratio, which may be from a smaller cell or fewer k-points. A small v is a vacancy. For modes of heavier atoms, r²SCAN passed a check against 45 measured lines in semiconductors, with none in an oxide. It found no mode for one. Its harmonic values of the rest were 2.0% off on average and 9% at worst, and its changes between defects in one host were 8% off, with the right sign in 269 of the 270 that were over 3%. HSE06 was about 2% off, and PBEsol and RPBE 3 to 4% too low."], "members": [{"member": "Hf₀.₅Zr₀.₅O₂ in hafnia's polar orthorhombic form, with Hf and Zr in alternate (001) planes", "note": "In r²SCAN it lies 12% above the host's phonon bands. The light atom with the largest share is Si (33%), which is nearest to O at 1.64 Å and O at 1.67 Å.", "r²SCAN": 881.0, "HSE06": 904.0, "PBEsol": 840.0}, {"member": "monoclinic HfO₂", "note": "In r²SCAN it lies 14% above the host's phonon bands. The light atom with the largest share is Si (17%), which is nearest to O at 1.65 Å and O at 1.66 Å.", "r²SCAN": 938.0, "HSE06": 939.0, "PBEsol": 897.0, "RPBE": 906.0}], "agreement": {"margin": 10.0, "all methods": {"on_each_member's_sign": {"agree": 2, "disagree": 0}, "on_each_pair's_order": {"agree": 1, "disagree": 0}}, "HSE06 against r²SCAN": {"on_each_member's_sign": {"agree": 2, "disagree": 0}, "on_each_pair's_order": {"agree": 1, "disagree": 0}, "mean_difference": 12.0, "mean_absolute_difference_as_percent_of_the_mean_size": 1.3, "mean_absolute_difference_in_changes_between_members_as_percent_of_their_mean_size": 38.6}, "PBEsol against r²SCAN": {"on_each_member's_sign": {"agree": 2, "disagree": 0}, "on_each_pair's_order": {"agree": 1, "disagree": 0}, "mean_difference": -41.0, "mean_absolute_difference_as_percent_of_the_mean_size": 4.5, "mean_absolute_difference_in_changes_between_members_as_percent_of_their_mean_size": 0.0}}}]}